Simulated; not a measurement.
{"formula": "Ba2MgAs2", "space_group": "Ibam", "property": "band gap", "method": {"name": "HSE06, without phonons or spin–orbit coupling, but for the values that name the coupling", "program": "dft", "known_error": "In our tests on 150 semiconductors to which it gave 1 to 4 eV, HSE06 missed the measured gap by 0.3 eV on average, and was up to about 1 eV too narrow in ionic ones."}, "notes": ["Coordinates of k are in the reciprocal axes of the conventional cell."], "structure": {"cell": {"a": 7.138, "b": 13.41, "c": 6.622}, "sites": [["Ba", "8j", 0.1762, 0.3569, 0], ["Mg", "4a", 0, 0, 0.25], ["As", "8j", 0.2111, 0.1094, 0]], "relaxed_in": "r²SCAN+rVV10", "starting_structure": "a guess, made by putting other elements into another crystal's structure, and relaxing or resizing it with learned potentials"}, "values": {"band_gap_eV": 1.24, "gap_type": "direct", "valence_top_at": "zone-boundary point k = (0, 1, 0)", "conduction_bottom_at": "zone-boundary point k = (0, 1, 0)", "least_direct_gap_eV": 1.24, "band_gap_with_spin_orbit_eV": 1.24}, "ground_state": {"method": "r²SCAN+rVV10", "program": "dft", "energy_above_hull_meV_per_atom": 0, "band_gap_eV": 0.92, "magnetic_order": "none"}, "notes_on_the_results": {"notes": ["Spin–orbit coupling doesn't change the gap in r²SCAN on this structure, and so is taken not to change HSE06's."]}, "run_times": {"this_property": ["HSE06 single point with band energies (10 atoms, 48 k-points, bands at 1 k-point): 31 s on 16 vCPUs (AMD EPYC).", "r²SCAN single point, 2 runs (10 atoms): 8 s (32 k-points) and 17 s (128 k-points) on 4 vCPUs (AMD EPYC).", "r²SCAN single point with band energies (10 atoms, 75 k-points, bands at 90 k-points): 14 s on 16 vCPUs (AMD EPYC).", "r²SCAN single point with band energies (10 atoms, 75 k-points, bands at 4 k-points): 9 s on 4 vCPUs (AMD EPYC).", "r²SCAN+SOC single point with band energies (10 atoms, 48 k-points, with a search for the band edges over many further k-points): 20 s on 16 vCPUs (AMD EPYC).", "Together these used 20 vCPU-minutes.", "Of these, the runs added for a study of the band edges with spin–orbit coupling (methods run: r²SCAN, r²SCAN+SOC) used 11 vCPU-minutes.", "A calculation may also rest on runs that weren't added for it."]}}